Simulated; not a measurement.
{"subject": "Segregation of Mg to the Σ3 (111)[1-10] symmetric tilt boundary of Cu (fcc)", "series": ["Guests at the Σ3 (111)[1-10] symmetric tilt boundary of Cu (fcc), in which the guest changes", "Mg at the grain boundaries of Cu (fcc), in which the boundary changes", "Mg at the Σ3 (111)[1-10] symmetric tilt boundary of fcc metals, in which the host changes"], "method": "Plane-wave PAW r²SCAN, at a cutoff of 450 eV, with no spin–orbit coupling, zero-point energy or entropy. The periodic cell has 144 sites and one guest for every 0.66 nm² of the boundary, 8.8 Å from its images. Its size is fixed, and its second boundary, whose atoms are held, is 12.4 Å away. The learned potential PET-MAD proposed forms at the boundary from 15 starts. r²SCAN relaxed 2 of those forms, mostly the likeliest to be lowest. The perfect crystal, in a cell of 108 sites, was searched likewise. The starts had the guest both on sites and in holes, and an atom that it replaces goes to the perfect crystal. A guest beside a vacancy wasn't tried, and a large one may lie lower there. Relaxations ran to 0.015 eV/Å, looser than the program's default, on 6 k-points with a Gaussian smearing of 0.25 eV. Each energy is a single point on 35 k-points, at a smearing of 0.15 eV, with a search for lower electronic states, extrapolated to no smearing. In those the program solves a few k-points and interpolates to the rest, which isn't its default, and the search's trials take a coarser mesh. The other cells' meshes are about as dense. The other methods are such single points on r²SCAN's lowest structures, scaled to their own volume of Cu: PBEsol (360 eV, lengths × 0.9964) and RPBE (360 eV, lengths × 1.0269). Neighbours are an element's atoms up to 1.25 times as far as its nearest. A segregation energy is a form's energy less that of the guest's lowest form in the perfect crystal, so a negative one means that the boundary binds it. Whether the guest would dissolve or precipitate isn't tested.", "known_errors": "In our tests on 14 cases in metals, twice the area moved the lowest segregation energy by 0.04 eV on average (6% of the mean size, and at most 0.20 eV), and the change in the work of separation by 0.05 eV on average (5% of the mean size, and at most 0.39 eV). Harder searches on other potentials found a form over 0.05 eV lower, in the bulk or at the boundary, in none of 40 random cases, and on the faces in 1 of 40.", "lab_check": "This sort missed its lab check, of segregation energies in metals. Differences between guests' enthalpies in one metal were off by 0.43 eV, or 139% of their measured size. The median of three of our higher-energy boundaries stood for a polycrystal. Ours is the lowest site's energy at 0 K, while a measurement is made hot, and averages over many sites.", "clean_boundary": {"method": "r²SCAN", "crystal": "fcc", "sigma": 3, "disorientation_deg": 60.0, "energy_J_m2": 0.024, "excess_volume_A": -0.0, "work_of_separation_J_m2": 3.15, "roomiest_hole_radius_A": 1.79, "roomiest_hole_radius_in_the_bulk_A": 1.79, "repeat_in_coincidence_cells": 1, "found_by": "A search of 3,379 trials on interatomic potentials, ranked by the learned PET-MAD, varied the grains' slide, the boundary's number of atoms and its repeat, at the crystal's composition. r²SCAN relaxed the lowest candidates, and this is the lowest of those that ended soundly, or the simplest that ties with it."}, "in_the_perfect_crystal": [{"form": "in place of Cu", "r²SCAN": {"site_without_the_guest": {"neighbours": "12 Cu at a mean 2.53 Å", "Voronoi_volume_A3": 11.4}, "guest_to_neighbours_A": {"Cu": [2.58, 2.58, 2.58, 2.58, 2.58, 2.58, 2.58, 2.58, 2.58, 2.58, 2.58, 2.58]}, "guest_Voronoi_volume_A3": 12.2, "largest_move_of_the_host_A": 0.05, "guest_Bader_charge_e": 1.59}}], "at_the_boundary": [{"form": "in place of Cu, on the plane", "such_places_per_nm2": 18.06, "r²SCAN": {"site_without_the_guest": {"neighbours": "12 Cu at a mean 2.53 Å", "Voronoi_volume_A3": 11.4}, "guest_to_neighbours_A": {"Cu": [2.57, 2.57, 2.57, 2.57, 2.58, 2.58, 2.59, 2.59, 2.59, 2.59, 2.59, 2.59]}, "guest_Voronoi_volume_A3": 12.2, "largest_move_of_the_host_A": 0.09, "guest_Bader_charge_e": 1.59, "segregation_energy_eV": 0.0}}, {"form": "in place of Cu, 2.1 Å from the plane", "such_places_per_nm2": 36.13, "r²SCAN": {"site_without_the_guest": {"neighbours": "12 Cu at a mean 2.53 Å", "Voronoi_volume_A3": 11.4}, "guest_to_neighbours_A": {"Cu": [2.57, 2.57, 2.57, 2.57, 2.58, 2.58, 2.58, 2.59, 2.59, 2.59, 2.59, 2.59]}, "guest_Voronoi_volume_A3": 12.2, "largest_move_of_the_host_A": 0.08, "guest_Bader_charge_e": 1.59, "segregation_energy_eV": 0.01}}], "lowest_form": {"segregation_energy_eV": {"r²SCAN": 0.0, "PBEsol": 0.0, "RPBE": 0.0}, "agreement": "In r²SCAN, PBEsol and RPBE the value is within 0.05 eV of zero."}, "cohesion": {"method": "The cell is parted at the weakest cut that was found for the clean boundary (others may be as weak) by 13 Å of vacuum, with a dipole correction, and relaxed. The change in the work of separation is the guest's energy on the faces less that in its lowest form at the boundary (Rice and Wang's measure), so a positive one strengthens it and a negative one embrittles it. This is ideal brittle parting, with no plasticity, and it matters only as far as the guest gathers there. r²SCAN relaxed 3 of the potential's forms on the faces.", "lab_check": "This sort passed its lab check, of the sign of a guest's effect on cohesion in metals. Most of those measurements are loose, and the size of the change is unchecked.", "with_the_guest_in_its_lowest_form_on_or_just_under_either_face": {"form": "in place of Cu, 0.6 Å beyond the outermost plane of a face", "r²SCAN": {"site_without_the_guest": {"neighbours": "9 Cu at a mean 2.52 Å"}, "guest_off_that_site_A": 0.56, "guest_to_neighbours_A": {"Cu": [2.63, 2.63, 2.63, 2.63, 2.63, 2.63, 2.94, 2.94, 2.94]}, "largest_move_of_the_host_A": 0.05, "guest_Bader_charge_e": 1.48, "change_in_work_function_eV": -0.24, "segregation_energy_eV": -0.6}, "change_in_work_of_separation_eV_per_guest": {"r²SCAN": -0.6, "PBEsol": -0.63, "RPBE": -0.36}, "at_this_coverage": {"r²SCAN": {"J_m2": -0.14, "percent_of_the_clean_work": -4.6}}, "agreement": "The methods agree on the sign. In r²SCAN, PBEsol and RPBE it lowers the work of separation of the boundary. They span 0.27 eV, or 43% of the largest."}, "with_the_guest_left_where_that_cut_finds_it": "the same form"}, "structure": {"about": "The lowest form at the boundary, relaxed in r²SCAN, in Å, from the guest outwards. The boundary is normal to z.", "cell": [[7.585, -4.379, 0.0], [7.585, 4.379, 0.0], [0.0, 0.0, 24.772]], "atoms": "Mg 0.00 0.00 0.00; Cu 1.30 2.22 0.00; Cu -1.28 -2.23 0.00; Cu 1.28 -2.24 0.00; Cu 2.57 0.01 0.00; Cu -2.58 0.01 0.00; Cu -1.30 2.22 0.00; Cu -1.28 0.74 2.12; Cu -1.29 0.74 -2.12; Cu 0.01 -1.49 -2.12; Cu 1.30 0.74 -2.12; Cu 1.30 0.74 2.12; Cu 0.01 -1.49 2.12; Cu 0.01 2.90 -2.06; Cu -2.51 -1.45 -2.06; Cu 0.01 2.90 2.07; Cu -2.51 -1.45 2.07; Cu 2.52 -1.45 -2.07; Cu 2.52 -1.45 2.06; Cu 3.78 -2.19 0.00; Cu -3.79 -2.19 0.00; Cu 0.00 4.37 0.00; Cu -3.80 0.74 2.08; Cu -3.80 0.74 -2.08; Cu 0.01 1.45 -4.15; Cu -1.25 -0.74 -4.15; Cu -1.25 -0.74 4.15; Cu 0.01 1.45 4.15; Cu 3.81 0.74 -2.08; Cu 3.81 0.74 2.08; Cu 1.27 -0.74 -4.15; Cu 1.28 -0.74 4.15; Cu 5.06 0.00 0.00; Cu -5.06 0.00 0.00; Cu -2.53 1.46 4.16; Cu -2.53 1.46 -4.16; Cu 0.01 -2.94 -4.15; Cu 2.55 1.46 -4.15; Cu 2.55 1.46 4.15; Cu 0.01 -2.94 4.15; Cu -5.04 -1.46 2.08; Cu -5.04 -1.46 -2.08; Cu -1.25 3.64 4.14; Cu -3.78 -0.73 4.14; Cu -1.25 3.64 -4.14; Cu -3.78 -0.73 -4.14; Cu 5.05 -1.46 -2.08; Cu 5.05 -1.46 2.08; Cu 1.28 3.64 -4.14; Cu -2.51 -2.92 -4.14; Cu 1.28 3.64 4.14; Cu -2.51 -2.92 4.14; Cu 3.80 -0.73 -4.14; Cu 3.80 -0.73 4.14; Cu 0.02 -0.01 -6.21; Cu 0.02 -0.01 6.21; Cu -6.32 0.71 2.08; Cu -5.05 1.46 4.14; Cu -6.32 0.71 -2.08; Cu -5.05 1.46 -4.14; Cu -1.25 2.18 6.21; Cu -2.51 -0.01 6.21; Cu -1.25 2.18 -6.21; Cu -2.51 -0.01 -6.21; Cu 6.33 0.71 -2.08; Cu 6.33 0.71 2.08; Cu 1.28 2.18 -6.21; Cu -1.25 -2.20 -6.21; Cu 1.28 2.18 6.21; Cu -1.25 -2.20 6.21; Cu 2.54 -0.01 6.21; Cu 1.28 -2.20 6.21; Cu 2.54 -0.01 -6.21; Cu 1.28 -2.20 -6.21; Cu 0.02 4.36 -6.20; Cu -3.77 -2.20 -6.20; Cu 0.02 4.36 6.20; Cu -3.77 -2.20 6.20; Cu -3.78 2.18 6.20; Cu -3.78 2.18 -6.20; Cu -5.04 -0.01 -6.20; Cu -5.04 -0.01 6.20; Cu 5.07 -0.01 6.20; Cu 5.07 -0.01 -6.20; Cu -1.25 0.72 8.27; Cu -1.24 0.72 -8.27; Cu 1.28 0.72 8.27; Cu 0.02 -1.47 8.27; Cu 0.02 -1.47 -8.27; Cu 1.28 0.72 -8.27; Cu 0.02 2.91 -8.26; Cu -2.51 -1.47 -8.26; Cu 0.02 2.91 8.26; Cu -2.51 -1.47 8.26; Cu 2.55 -1.47 8.27; Cu 2.55 -1.47 -8.27; Cu -2.51 2.91 -8.26; Cu -3.77 0.72 -8.26; Cu -2.51 2.91 8.26; Cu -3.77 0.72 8.26; Cu 3.81 0.72 8.26; Cu 3.81 0.72 -8.26; Cu -5.04 -1.47 -8.26; Cu -5.04 -1.47 8.26; Cu -6.30 0.72 -8.26; Cu -6.30 0.72 8.26; Cu 0.02 1.45 10.32; Cu -1.24 -0.74 10.32; Cu 0.03 1.44 -10.32; Cu -1.24 -0.74 -10.32; Cu 1.29 -0.74 10.32; Cu 1.29 -0.74 -10.32; Cu 6.34 0.72 8.26; Cu 6.34 0.72 -8.26; Cu -2.50 1.45 10.32; Cu -2.50 1.44 -10.32; Cu 0.02 -2.93 10.32; Cu 2.55 1.45 10.32; Cu 0.03 -2.94 -10.32; Cu 2.55 1.45 -10.32; Cu -3.77 -0.74 -10.32; Cu -1.24 3.63 -10.32; Cu -3.77 -0.74 10.32; Cu -1.24 3.63 10.32; Cu 1.29 3.63 10.32; Cu 1.29 3.63 -10.32; Cu 3.82 -0.74 10.32; Cu 3.82 -0.74 -10.32; Cu -5.03 1.44 -10.32; Cu -5.03 1.45 10.32; Cu 5.08 1.45 10.32; Cu 5.08 1.44 -10.32; Cu 0.03 -0.02 12.39; Cu -1.23 2.17 12.39; Cu -2.50 -0.02 12.39; Cu 1.30 2.17 12.39; Cu -1.23 -2.21 12.39; Cu 1.30 -2.21 12.39; Cu 2.56 -0.02 12.39; Cu -3.76 2.17 12.39; Cu -3.76 -2.21 12.39; Cu 0.03 4.36 12.39; Cu -5.02 -0.02 12.39; Cu 5.09 -0.02 12.39"}, "run_times": ["relaxations with the learned potential PET-MAD, which propose the guest's sites, 3 runs (108 to 144 atoms): 102 to 449 s each on 16 vCPUs (AMD EPYC).", "r²SCAN relaxation, 8 runs (108 to 144 atoms): 95 to 590 s each on 8 vCPUs (AMD EPYC, Intel Xeon).", "r²SCAN single point, with a search for lower electronic states, in the DFT code, 5 runs (108 to 144 atoms): 354 to 960 s each on 16 vCPUs (AMD EPYC).", "r²SCAN single point, with a search for lower electronic states, in the DFT code, 2 runs (108 to 144 atoms): 30 to 92 s each on one H200.", "PBEsol stresses of the perfect crystal, for its lattice, in the DFT code (1 atoms): 4 s on 16 vCPUs (AMD EPYC).", "PBEsol single point, with a search for lower electronic states, in the DFT code, 2 runs (108 atoms): 319 to 541 s each on 8 vCPUs (AMD EPYC).", "RPBE stresses of the perfect crystal, for its lattice, in the DFT code (1 atoms): 5 s on 16 vCPUs (AMD EPYC).", "RPBE single point, with a search for lower electronic states, in the DFT code, 2 runs (108 atoms): 466 to 658 s each on 8 vCPUs (AMD EPYC).", "PBEsol single point, with a search for lower electronic states, in the DFT code, 3 runs (144 atoms): 28 to 38 s each on one H200.", "PBEsol single point, with a search for lower electronic states, in the DFT code (144 atoms): 351 s on 16 vCPUs (AMD EPYC).", "RPBE single point, with a search for lower electronic states, in the DFT code, 2 runs (144 atoms): 36 to 42 s each on one H200.", "RPBE single point, with a search for lower electronic states, in the DFT code (144 atoms): 362 s on 16 vCPUs (AMD EPYC).", "r²SCAN relaxation, 4 runs (144 to 145 atoms): 144 to 352 s each on 16 vCPUs (AMD EPYC).", "r²SCAN relaxation (144 atoms): 20 s on one H200.", "RPBE single point, with a search for lower electronic states, in the DFT code (144 atoms): 33 s on one H100."]}